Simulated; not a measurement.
{"formula": "RbRa4F10", "space_group": "I4/mmm", "property": "orbital make-up of the electronic states", "method": {"name": "r²SCAN, with Löwdin's projections of the states", "program": "our DFT code", "known_error": "In our tests on 61 crystals, our DFT code and VASP agreed within 0.05 eV on a centre and 1 point on a share nine times in ten, but another choice of orbitals often changes a share by 10 to 60% of itself, and typically moves a centre by 0.1 eV, or by 0.3 for an early metal's d and 0.7 for a metal's p."}, "notes": ["Our DFT code projects the states on free atoms' orbitals, made orthogonal by Löwdin's method, and our own script averages over energy, so counts and shares are approximate.", "A shell's centre is the mean energy of the middle 80% of its filled states, over all its element's atoms, and its marks are the means around their 10% and 90% points. Its count includes its share of the bonds, so a formally empty shell has one too.", "What a shell has below the lowest energy that is counted, as in the 2s bands of N, O and F, is left out, so its count can be short.", "Energies are from the Fermi level, and states are counted down to −12 eV, or −17 for Rb 4p. A shell may have gaps between its marks, so its centre is a mean and needn't be a level. Weight in a distant band can pull a mark far out, and the centre too.", "Densities of states are of both spins, and are converged to about 5%, except beside narrow peaks and in dips. Those at the Fermi level are averaged over about 0.1 eV, so beside a steep edge they take in its tail.", "The empty d shell of Rb isn't projected on, though those of Ca, Sr and Ba are. So the other atoms' figures take in part of that weight, and can read up to about a fifth higher than they would beside one of those three.", "The rest of the states lies in shells that aren't named, such as most elements' outer s, or in no orbital, as between the atoms. Most metals' empty p shells aren't projected on, so their neighbours' counts and shares take in part of that weight.", "The empty d shell of Ra is projected on for the shares, and not for the counts.", "The d shell of Ra is wide enough to take in part of the neighbours' states, so its weight at the Fermi level can be too high.", "These states are calculated without spin–orbit coupling, which would split Rb 4p.", "The remaining notes are on the crystal's structure and ground state.", "Nearly all the compounds of Ra from which the hull is built are copies of like elements' compounds, so a missing competing phase is likelier than usual.", "r²SCAN can give a metal moments that are too large, or that the real one lacks, and can choose the wrong order."], "caution": "The crystal's structure or ground state is in some doubt; see the notes after the results.", "structure": {"cell": {"a": 4.528, "c": 32.074}, "sites": [["Rb", "2a", 0, 0, 0], ["Ra", "4e", 0, 0, 0.2002], ["Ra", "4e", 0, 0, 0.4006], ["F", "4d", 0, 0.5, 0.25], ["F", "8g", 0, 0.5, 0.0553], ["F", "8g", 0, 0.5, 0.1508]], "relaxed_in": "r²SCAN", "starting_structure": "a guess, made by putting other elements into another crystal's structure, with its cell estimated from like compounds, by learned potentials and a fit to DFT's volumes"}, "values": {"filled_shells": {"Rb 4p": {"electrons_per_atom": 6.0, "centre_eV": -6.26, "lower_mark_eV": -6.3, "upper_mark_eV": -6.2}, "F 2p": {"electrons_per_atom": 5.8, "centre_eV": -0.78, "lower_mark_eV": -1.7, "upper_mark_eV": -0.3}}, "states_at_the_fermi_level_per_eV_per_atom": 0.96, "mean_states_per_eV_per_atom_in_ranges_from_the_fermi_level": {"−1.5 to 0 eV": 2.51, "−0.3 to 0 eV": 1.37, "0 to 0.3 eV": 0.22, "0 to 1.5 eV": 0.044}, "shares_at_the_fermi_level_percent": {"F 2p": 91, "Ra 6d": 1, "the rest": 8}, "states_at_the_fermi_level_per_eV_per_atom_of_its_element": {"Ra 6d": 0.031, "F 2p": 1.32}}, "ground_state": {"method": "r²SCAN", "program": "our DFT code", "energy_above_hull_meV_per_atom": 58, "magnetic_order": "ferromagnetic", "kind_of_order_is_decided_in_this_method": false}, "notes_on_the_results": {"notes": ["Within 1.5 eV of the Fermi level the density of states, per eV and atom and averaged over about 0.1 eV, is highest (4.63) at −0.40 eV. It stays above half of that from −1.28 to −0.28 eV. Within 1.5 eV of the Fermi level it is lowest (0.000) at the upper end of that range.", "The remaining notes are on the crystal's structure and ground state.", "The magnetic order is undecided, since the lowest states are too close to rank with confidence.", "The ground state's Fermi level lies less than 0.1 eV below a gap of about 6.6 eV, with 1 hole between them for every 15 atoms. The crystal's carriers and moments are those of holes in its anions' p bands. A functional without exact exchange spreads such holes too far, and so can a hybrid on the same symmetric structure. A real crystal would probably trap them, on single anions or in bonds between two, and not be a magnetic metal.", "Spin–orbit coupling takes the ground state's density of states at the Fermi level from 0.96 to 0.65 per eV per atom. So large a change may come from a sharp peak, and is then unreliable."]}, "run_times": {"this_property": ["Our DFT code, r²SCAN single point with density of states, 2 runs (15 atoms, 8×8×8 k-mesh, 15×15×15 k-mesh for the density of states, spin-polarised): 1.7 to 4.4 min each on 16 vCPUs.", "Of these, the runs added for the analysis of the shells (methods run: r²SCAN) used 28 vCPU-minutes.", "Of these, the runs added for the analysis of the Fermi level (methods run: r²SCAN) used 71 vCPU-minutes.", "A calculation may also rest on runs that weren't added for it."]}}